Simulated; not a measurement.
{"material": "P4/mcc TaTe₄(110) on Ia-3 La₂O₃(110)", "family": "metals on semiconductors and insulators", "design": {"substrate": "La2O3 Ia-3", "film": "TaTe4", "fit": 1}, "method": "One abrupt interface between two stoichiometric slabs in vacuum, at 0 K, with the film strained to the substrate. Indices are on the axes of each space group's standard setting. Each crystal was relaxed beforehand in r²SCAN+rVV10 in VASP. The learned potential PET-MAD ranked its faces and endings, and with D3 chose the arrangement, and but for magnetic metals and some other magnets set the film's thinning and inner displacements and each slab's far face, which DFT holds as they are. r²SCAN+rVV10 in our DFT code (PAW, 480 eV, dipole correction) relaxed up to 6 Å on each side of the interface, and the same atoms of each slab alone, for up to three pairs of endings. The values are those of the pair with the highest work of separation less the cost of its two cuts, which is the potential's less what the bare slabs gain in DFT. Band edges are those of the unstrained bulk crystals in HSE06, plus any spin–orbit shift from r²SCAN in VASP, lined up by the atoms' potentials in each slab's middle, and followed to the interface along any field there.", "check_against_measurements": {"summary": "The barriers were compared with published measurements on 249 pairs, whatever face was measured and with a pair's two barriers related by its measured gap, and were 0.45 eV off for electrons and 0.53 for holes (root mean square), with the largest misses on wide gaps. Their differences between two substrates under one metal beat predicting none, though for electrons only narrowly without the gaps of over 5 eV, but those between two metals on one substrate didn't: they were 0.44 eV off against 0.38, though 70% of those measured at 0.2 eV or more had the right sign. The works were compared with those of 62 pairs, mostly from liquid drops on ceramics or glass and then raised by 28% (the median by which the solid metals' calculated surface energies exceed their liquids' measured surface tensions), and were 0.76 J/m² too high on average, most of all on nitrides, SiC and diamond, and their differences were worse than predicting none (1.04 against 0.54 J/m²). The dipole is unchecked. Where two metals' barriers were calculated to differ by 0.65 eV or more, the measured difference was typically a third of that, so a ranking of metals is the calculation's, and may not hold in real contacts. The 25 electron barriers that were calculated at 0.6 eV or less, with 1.5 eV or more for holes, were 0.5 eV too low on average. About a fifth of the library was added after this comparison: most of its magnets, ordered alloys and semimetals, every crystal of over 24 atoms, and those with Pr, Nd or a noble gas. Eleven electron barriers with those metals, seven of them Cr's, were then 0.77 eV off, or 0.43 without Cr on BN, which was 2.2 eV too low. Three more were stopped unfinished.", "properties": {"electron barrier": {"bar": "missed, with an error in a change of substrate of 0.63 eV, against a bar of 0.40 and 1.31 for predicting no change", "least_change_taken_as_resolved": "0.65 eV"}, "hole barrier": {"bar": "missed, with an error in a change of substrate of 0.80 eV, against a bar of 0.40 and 1.71 for predicting no change", "least_change_taken_as_resolved": "0.8 eV"}}, "failed": {"a barrier's change between two metals on one substrate": "an error of 0.44 eV, against a bar of 0.40 and 0.38 for predicting no change", "work of separation": "an error in a change of 1.04 J/m², against a bar of 0.45 and 0.54 for predicting no change"}}, "known_limit": "Against measurements of liquid metals on crystals with a gap, this method's works of separation did worse than predicting no change. They are those of ideal, clean faces, and can be many times the measured ones, above all on diamond, SiC and nitrides.", "warnings": ["Only those faces of La₂O₃ that have small cells were tried, so it may have one of lower energy.", "Nothing tests how far the two crystals would react in time, or whether this interface could be grown. Other faces, endings or oxygen contents can give very different values."], "substrate": {"formula": "La2O3", "space_group": "Ia-3", "lattice_lengths_A": [11.335, 11.335, 11.335], "face": "(110)", "cells_in_the_ending": 1, "outer_planes_before_relaxing": "LaO₃, La₃O₃ at 0.4 Å, La₃O₄ at 2.2 Å, LaO₂ at 2.5 Å", "on_the_relaxed_bare_face": "each element's outermost atom lies at a depth of 0.0 Å for O and 0.1 Å for La", "hse06_gap_eV": 4.91, "r2scan_rvv10_gap_without_spin_orbit_coupling_eV": 3.78, "spin_orbit_coupling_included": true, "bare_ionisation_energy_eV": 5.17, "bare_electron_affinity_eV": 0.26}, "film": {"formula": "TaTe4", "space_group": "P4/mcc", "lattice_lengths_A": [6.552, 6.552, 6.866], "face": "(110)", "cells_in_the_ending": 1, "outer_planes_before_relaxing": "Te₂, Te₂ at 1.3 Å, Ta₂ at 2.2 Å", "on_the_relaxed_bare_face": "each element's outermost atom lies at a depth of 0.0 Å for Te and 2.2 Å for Ta", "note": "The lattice lengths are the unstrained crystal's, and the bare levels the strained film's.", "bare_work_function_eV": 3.97}, "fit": "3 cells of TaTe₄(110) on 2 of La₂O₃(110), with [1-11] along [001], in 181.7 Å² and 290 atoms; the film is strained by −0.1% and −4.7% in the plane and +0.3% along its normal", "values": {"electron_barrier_eV": 3.34, "hole_barrier_eV": 1.57, "work_of_separation_J_per_m2": 0.43, "shortest_distance_across_A": 1.99, "interface_dipole_eV": 0.38}, "standard_errors": {"work_of_separation_J_per_m2": 0.01, "electron_barrier_eV": 0.1, "hole_barrier_eV": 0.1, "interface_dipole_eV": 0.04, "shortest_distance_across_A": 0.02}, "definitions": {"electron_barrier_eV": "The substrate's conduction edge less the Fermi level.", "hole_barrier_eV": "The Fermi level less the substrate's valence edge.", "work_of_separation_J_per_m2": "The energy to part the interface into two relaxed slabs, with the film still strained.", "shortest_distance_across_A": "The shortest distance between an atom of the substrate and one of the film.", "interface_dipole_eV": "How far joining raises the film's levels against the substrate's, from where a common vacuum level puts them.", "standard_errors": "Rough allowances for tied endings, a field in a slab, charge in r²SCAN's bands or a semimetal's gap on the k-mesh. They aren't statistical, and leave out the method's own error."}, "search": ["the learned potential PET-MAD, with D3's dispersion, relaxed 32 placings of 2 pairs of endings, and has a work of separation of 0.55 J/m² for this one", "La₂O₃ ends, before relaxing and in one cell of its face, in LaO₃, La₃O₃ at 0.4 Å, La₃O₄ at 2.2 Å, LaO₂ at 2.5 Å", "TaTe₄ ends, before relaxing and in one cell of its face, in Te₂, Te₂ at 1.3 Å, Ta₂ at 2.2 Å"], "other_endings": ["in the same DFT with La₂O₃ ending in La₃O₄, LaO₂ at 0.4 Å, LaO₃ at 2.0 Å, La₃O₃ at 2.4 Å, which ranks 0.02 J/m² behind: electron barrier 3.54 eV, hole barrier 1.37 eV, dipole +0.30 eV and work of separation 0.41 J/m², with a bare ionisation energy of 5.04 eV for La₂O₃ and Te–O nearest across (its joined cell's furthest atom, of Te, moved 1.06 Å)", "another pair of endings ties with the first, in this ranking or in the potential's alone, so its values could have come first"], "bonding": "shortest distance across 1.99 Å (Te–O, the film's atom first); contacts within 1.17 times their covalent radii and 0.7 Å of both atoms' shortest: Te–O 0.6 per nm² at 1.99 Å, Te–La 6.6 per nm² at 3.30–3.98 Å", "structure": {"cell_A": [[6.544, 9.255, 0.0], [-13.088, 9.255, 0.0], [0.0, 0.0, 48.0]], "symbols": "La O O O La La O O O La O La O O La La O O La O La O O O La La O O O La O La O O La La O O La O La O O O La La O O O La O La O O La La O O La O La O O O La La O O O La O La O O La La O O La O La O O O La La O O O La O La O O La La O O La O La O O O La La O O O La O La O O La La O O La O La O O O La La O O O La O La O O La La O O La O La O O O La La O O O La O La O O La La O O La O La O O O La La O O O La O La O O La La O O La O La O O O La La O O O La O La O O La La O O La O Te Te Te Te Ta Ta Te Te Te Te Te Te Te Te Ta Ta Te Te Te Te Te Te Te Te Ta Ta Te Te Te Te Te Te Te Te Ta Ta Te Te Te Te Te Te Te Te Ta Ta Te Te Te Te Te Te Te Te Ta Ta Te Te Te Te Te Te Te Te Ta Ta Te Te Te Te Te Te Te Te Ta Ta Te Te Te Te Te Te Te Te Ta Ta Te Te Te Te", "substrate_atoms": 200, "positions_from_the_learned_potential_A": [[1.87, 5.61, 7.11], [5.87, 8.56, 7.21], [-7.52, 10.19, 7.16], [-8.88, 14.8, 7.3], [-8.38, 12.46, 7.35], [-1.84, 7.83, 7.32], [-6.15, 12.77, 7.61], [2.18, 3.46, 7.52], [-0.43, 5.98, 7.4], [-5.23, 10.53, 7.51], [-0.83, 9.18, 8.83], [4.75, 7.07, 8.91], [2.24, 6.88, 8.99], [-0.58, 2.4, 9.14], [-1.57, 4.6, 9.13], [-8.21, 9.25, 9.18], [-5.93, 16.08, 9.23], [-8.82, 11.6, 9.46], [-11.32, 11.45, 9.45], [-5.81, 9.37, 9.48], [-1.45, 7.96, 11.02], [-5.98, 12.73, 11.06], [-8.75, 15.23, 11.05], [-0.54, 5.66, 11.17], [1.82, 6.04, 11.22], [-4.75, 10.68, 11.22], [2.22, 3.69, 11.29], [0.87, 8.36, 11.36], [-12.2, 10.14, 11.37], [-8.35, 12.87, 11.43], [4.17, 9.25, 12.9], [-5.09, 14.01, 12.97], [-2.49, 7.17, 12.99], [-9.03, 11.27, 13.11], [4.91, 6.94, 13.2], [1.64, 2.31, 13.2], [-0.78, 2.61, 13.29], [2.49, 6.72, 13.41], [1.82, 9.12, 13.43], [-7.44, 13.89, 13.5], [-4.72, 10.28, 14.98], [2.38, 3.73, 15.05], [-0.9, 5.52, 15.06], [-12.05, 10.21, 15.14], [-1.82, 7.83, 15.21], [-8.37, 12.46, 15.21], [0.55, 8.24, 15.27], [5.5, 7.94, 15.35], [-7.1, 10.42, 15.36], [1.45, 5.92, 15.44], [-7.33, 13.81, 16.91], [1.45, 2.45, 16.98], [-4.31, 11.53, 17.0], [2.72, 7.07, 17.12], [-8.18, 9.25, 17.21], [-1.64, 4.63, 17.21], [-9.26, 11.44, 17.3], [-2.23, 6.98, 17.42], [-7.99, 16.06, 17.44], [0.78, 4.7, 17.51], [-7.99, 12.59, 18.99], [0.55, 8.09, 19.06], [-12.05, 10.57, 19.07], [-7.1, 10.27, 19.15], [-4.72, 10.68, 19.21], [1.82, 6.05, 19.21], [5.5, 8.3, 19.28], [-5.65, 12.99, 19.36], [-8.92, 14.78, 19.37], [-1.82, 8.23, 19.44], [0.89, 4.62, 20.86], [-8.36, 9.41, 21.03], [-9.05, 11.81, 20.95], [-5.75, 15.88, 21.09], [-11.44, 11.56, 21.26], [-8.17, 16.2, 21.22], [2.49, 7.25, 21.24], [-4.08, 11.35, 21.38], [-1.43, 4.5, 21.42], [-10.71, 9.26, 21.45], [1.81, 5.7, 23.01], [5.66, 8.37, 23.01], [-7.46, 10.24, 23.05], [-8.79, 14.88, 23.08], [-8.34, 12.53, 23.26], [-1.86, 7.83, 23.32], [-5.91, 12.92, 23.35], [2.27, 3.34, 23.35], [-0.61, 5.74, 23.4], [-5.02, 10.6, 23.55], [-0.81, 9.37, 24.69], [4.74, 7.15, 24.92], [2.27, 7.11, 24.67], [-0.36, 2.67, 24.82], [-4.73, 13.94, 25.12], [-8.16, 9.4, 25.2], [-6.09, 15.79, 24.93], [-8.86, 11.67, 25.29], [-11.21, 11.52, 25.39], [-5.82, 9.36, 25.31], [-1.4, 14.86, 7.11], [-3.95, 8.56, 7.21], [2.3, 10.19, 7.16], [-5.61, 5.54, 7.3], [1.44, 12.46, 7.35], [-5.11, 17.09, 7.32], [-2.88, 3.51, 7.61], [-1.09, 12.71, 7.52], [-3.7, 15.23, 7.4], [4.59, 10.53, 7.51], [-10.64, 9.18, 8.83], [-5.07, 7.07, 8.91], [-7.58, 6.88, 8.99], [-3.85, 11.66, 9.14], [-4.84, 13.86, 9.13], [1.6, 9.25, 9.18], [-2.66, 6.83, 9.23], [1.0, 11.6, 9.46], [-1.5, 11.45, 9.45], [4.0, 9.37, 9.48], [-4.72, 17.21, 11.02], [-2.71, 3.47, 11.06], [-5.48, 5.98, 11.05], [-3.82, 14.91, 11.17], [-7.99, 6.04, 11.22], [-1.47, 1.43, 11.22], [-1.05, 12.94, 11.29], [-8.95, 8.36, 11.36], [-2.39, 10.14, 11.37], [-5.08, 3.62, 11.43], [-5.65, 9.25, 12.9], [-1.82, 4.76, 12.97], [-5.76, 16.42, 12.99], [0.78, 11.27, 13.11], [-4.91, 6.94, 13.2], [-1.64, 11.57, 13.2], [-4.06, 11.86, 13.29], [-7.33, 6.72, 13.41], [-7.99, 9.12, 13.43], [-4.17, 4.64, 13.5], [-1.45, 1.02, 14.98], [-0.9, 12.98, 15.05], [-4.17, 14.77, 15.06], [-2.23, 10.21, 15.14], [-5.09, 17.09, 15.21], [1.45, 12.46, 15.21], [-9.27, 8.24, 15.27], [-4.31, 7.94, 15.35], [2.72, 10.42, 15.36], [-8.37, 5.92, 15.44], [-4.06, 4.56, 16.91], [-1.82, 11.7, 16.98], [-1.04, 2.27, 17.0], [-7.1, 7.07, 17.12], [1.64, 9.25, 17.21], [-4.91, 13.88, 17.21], [0.55, 11.44, 17.3], [-5.5, 16.24, 17.42], [-4.72, 6.81, 17.44], [-2.49, 13.95, 17.51], [-4.72, 3.34, 18.99], [-9.27, 8.09, 19.06], [-2.23, 10.57, 19.07], [2.72, 10.27, 19.15], [-1.45, 1.42, 19.21], [-7.99, 6.05, 19.21], [-4.31, 8.3, 19.28], [-2.38, 3.73, 19.36], [-5.65, 5.53, 19.37], [-11.64, 8.23, 19.44], [-2.39, 13.86, 20.86], [1.43, 9.39, 21.02], [0.73, 11.79, 20.93], [-2.48, 6.63, 21.1], [-1.66, 11.54, 21.26], [-4.9, 6.95, 21.23], [-7.31, 7.26, 21.22], [-0.78, 2.09, 21.37], [-4.72, 13.76, 21.44], [-0.93, 9.23, 21.48], [-7.97, 5.68, 22.96], [-4.21, 8.37, 23.04], [2.36, 10.18, 23.03], [-5.54, 5.61, 23.09], [1.43, 12.48, 23.21], [-5.07, 17.12, 23.3], [-2.73, 3.61, 23.21], [-1.01, 12.55, 23.36], [-3.78, 15.04, 23.34], [-1.75, 1.29, 23.5], [-10.66, 9.49, 24.65], [-5.26, 7.19, 24.94], [-7.64, 7.2, 24.61], [-3.54, 11.91, 24.84], [-1.79, 4.57, 25.07], [1.69, 9.32, 25.17], [-2.97, 6.51, 25.01], [1.0, 11.6, 25.26], [-1.34, 11.43, 25.41], [4.04, 9.31, 25.27], [-3.41, 14.96, 40.88], [-0.13, 6.86, 40.89], [-3.4, 8.28, 39.9], [-0.13, 13.53, 39.9], [1.5, 6.28, 38.65], [-1.77, 6.28, 38.64], [-3.41, 13.27, 37.95], [-0.13, 8.54, 37.95], [-3.4, 7.13, 36.44], [-6.67, 5.43, 36.44], [-3.4, 10.01, 36.43], [-0.14, 11.81, 36.43], [-3.42, 13.11, 35.05], [-0.12, 8.71, 35.05], [1.5, 10.91, 34.2], [-1.77, 10.91, 34.2], [-3.4, 8.71, 33.34], [-0.15, 13.11, 33.35], [-3.41, 11.78, 31.99], [-0.14, 10.02, 32.01], [-3.39, 14.67, 31.81], [-0.21, 7.12, 31.93], [-3.44, 8.57, 30.23], [-0.08, 13.27, 30.28], [1.52, 6.32, 29.79], [-1.72, 6.34, 29.58], [-3.45, 13.32, 28.57], [-0.05, 8.52, 28.76], [-3.23, 7.68, 27.58], [-6.72, 5.04, 27.49], [-3.41, 5.7, 40.88], [-6.68, 16.11, 40.89], [3.14, 8.28, 39.9], [-0.13, 4.28, 39.9], [-5.04, 15.54, 38.65], [-8.31, 15.54, 38.64], [-3.41, 4.02, 37.95], [-6.67, 17.8, 37.95], [3.14, 7.13, 36.44], [-0.13, 5.43, 36.44], [3.14, 10.01, 36.43], [-0.14, 2.55, 36.43], [-3.42, 3.85, 35.05], [-6.67, 17.96, 35.05], [-11.59, 10.91, 34.2], [-1.77, 1.65, 34.2], [3.15, 8.71, 33.34], [-0.15, 3.85, 33.35], [-3.41, 2.57, 31.99], [-0.13, 0.74, 31.99], [-3.42, 5.5, 31.76], [-6.62, 16.32, 31.88], [3.21, 8.59, 30.43], [-0.16, 4.02, 30.38], [-5.08, 15.45, 29.58], [-8.32, 15.51, 29.72], [-3.32, 4.24, 28.45], [-6.71, 17.57, 28.58], [3.08, 7.48, 27.78], [0.1, 5.23, 27.64], [3.14, 5.7, 40.88], [-6.68, 6.86, 40.89], [-9.94, 8.28, 39.9], [-6.68, 13.53, 39.9], [-5.04, 6.28, 38.65], [-8.31, 6.28, 38.64], [-9.95, 13.27, 37.95], [-6.67, 8.54, 37.95], [-9.95, 7.13, 36.44], [-6.67, 14.68, 36.44], [-9.95, 10.01, 36.43], [-6.68, 11.81, 36.43], [-9.96, 13.11, 35.05], [-6.67, 8.71, 35.05], [-5.04, 10.91, 34.2], [-8.32, 10.91, 34.2], [-9.94, 8.71, 33.34], [-6.69, 13.11, 33.35], [-9.95, 11.8, 32.01], [-6.68, 9.98, 31.99], [3.16, 5.47, 31.98], [-6.66, 7.07, 31.77], [-9.98, 8.48, 30.29], [-6.7, 13.2, 30.37], [-5.01, 6.29, 29.47], [-8.34, 6.22, 29.54], [-9.99, 13.38, 28.82], [-6.72, 8.36, 28.55], [-10.02, 7.34, 27.5], [-6.87, 14.19, 27.65]], "relaxed_positions_A": [[1.87, 5.61, 7.11], [5.87, 8.56, 7.21], [-7.52, 10.19, 7.16], [-8.88, 14.8, 7.3], [-8.38, 12.46, 7.35], [-1.84, 7.83, 7.32], [-6.15, 12.77, 7.61], [2.18, 3.46, 7.52], [-0.43, 5.98, 7.4], [-5.23, 10.53, 7.51], [-0.83, 9.18, 8.83], [4.75, 7.07, 8.91], [2.24, 6.88, 8.99], [-0.58, 2.4, 9.14], [-1.57, 4.6, 9.13], [-8.21, 9.25, 9.18], [-5.93, 16.08, 9.23], [-8.82, 11.6, 9.46], [-11.32, 11.45, 9.45], [-5.81, 9.37, 9.48], [-1.45, 7.96, 11.02], [-5.98, 12.73, 11.06], [-8.75, 15.23, 11.05], [-0.54, 5.66, 11.17], [1.82, 6.04, 11.22], [-4.75, 10.68, 11.22], [2.22, 3.69, 11.29], [0.87, 8.36, 11.36], [-12.2, 10.14, 11.37], [-8.35, 12.87, 11.43], [4.17, 9.25, 12.9], [-5.09, 14.01, 12.97], [-2.49, 7.17, 12.99], [-9.03, 11.27, 13.11], [4.91, 6.94, 13.2], [1.64, 2.31, 13.2], [-0.78, 2.61, 13.29], [2.49, 6.72, 13.41], [1.82, 9.12, 13.43], [-7.44, 13.89, 13.5], [-4.72, 10.28, 14.98], [2.38, 3.73, 15.05], [-0.9, 5.52, 15.06], [-12.05, 10.21, 15.14], [-1.82, 7.83, 15.21], [-8.37, 12.46, 15.21], [0.55, 8.24, 15.27], [5.5, 7.94, 15.35], [-7.1, 10.42, 15.36], [1.45, 5.92, 15.44], [-7.33, 13.81, 16.91], [1.45, 2.45, 16.98], [-4.31, 11.53, 17.0], [2.72, 7.07, 17.12], [-8.18, 9.25, 17.21], [-1.64, 4.63, 17.21], [-9.26, 11.44, 17.3], [-2.23, 6.98, 17.42], [-7.99, 16.06, 17.44], [0.78, 4.7, 17.51], [-7.99, 12.59, 18.99], [0.55, 8.09, 19.06], [-12.05, 10.57, 19.07], [-7.1, 10.27, 19.15], [-4.72, 10.68, 19.21], [1.82, 6.05, 19.21], [5.5, 8.3, 19.28], [-5.65, 12.99, 19.36], [-8.92, 14.78, 19.37], [-1.82, 8.23, 19.44], [0.86, 4.64, 20.94], [-8.38, 9.4, 21.0], [-9.05, 11.81, 21.0], [-5.76, 15.89, 21.14], [-11.46, 11.55, 21.25], [-8.18, 16.2, 21.2], [2.48, 7.25, 21.29], [-4.07, 11.32, 21.42], [-1.45, 4.49, 21.42], [-10.72, 9.25, 21.51], [1.81, 5.7, 23.03], [5.66, 8.33, 23.09], [-7.47, 10.21, 23.08], [-8.82, 14.88, 23.11], [-8.35, 12.53, 23.24], [-1.82, 7.88, 23.27], [-5.92, 12.89, 23.37], [2.25, 3.34, 23.38], [-0.66, 5.78, 23.49], [-5.04, 10.56, 23.53], [-0.82, 9.35, 24.77], [4.71, 7.13, 24.92], [2.25, 7.03, 24.85], [-0.41, 2.67, 24.93], [-4.71, 13.86, 25.08], [-8.2, 9.41, 25.16], [-6.1, 15.74, 25.12], [-8.86, 11.68, 25.34], [-11.18, 11.53, 25.39], [-5.88, 9.32, 25.35], [-1.4, 14.86, 7.11], [-3.95, 8.56, 7.21], [2.3, 10.19, 7.16], [-5.61, 5.54, 7.3], [1.44, 12.46, 7.35], [-5.11, 17.09, 7.32], [-2.88, 3.51, 7.61], [-1.09, 12.71, 7.52], [-3.7, 15.23, 7.4], [4.59, 10.53, 7.51], [-10.64, 9.18, 8.83], [-5.07, 7.07, 8.91], [-7.58, 6.88, 8.99], [-3.85, 11.66, 9.14], [-4.84, 13.86, 9.13], [1.6, 9.25, 9.18], [-2.66, 6.83, 9.23], [1.0, 11.6, 9.46], [-1.5, 11.45, 9.45], [4.0, 9.37, 9.48], [-4.72, 17.21, 11.02], [-2.71, 3.47, 11.06], [-5.48, 5.98, 11.05], [-3.82, 14.91, 11.17], [-7.99, 6.04, 11.22], [-1.47, 1.43, 11.22], [-1.05, 12.94, 11.29], [-8.95, 8.36, 11.36], [-2.39, 10.14, 11.37], [-5.08, 3.62, 11.43], [-5.65, 9.25, 12.9], [-1.82, 4.76, 12.97], [-5.76, 16.42, 12.99], [0.78, 11.27, 13.11], [-4.91, 6.94, 13.2], [-1.64, 11.57, 13.2], [-4.06, 11.86, 13.29], [-7.33, 6.72, 13.41], [-7.99, 9.12, 13.43], [-4.17, 4.64, 13.5], [-1.45, 1.02, 14.98], [-0.9, 12.98, 15.05], [-4.17, 14.77, 15.06], [-2.23, 10.21, 15.14], [-5.09, 17.09, 15.21], [1.45, 12.46, 15.21], [-9.27, 8.24, 15.27], [-4.31, 7.94, 15.35], [2.72, 10.42, 15.36], [-8.37, 5.92, 15.44], [-4.06, 4.56, 16.91], [-1.82, 11.7, 16.98], [-1.04, 2.27, 17.0], [-7.1, 7.07, 17.12], [1.64, 9.25, 17.21], [-4.91, 13.88, 17.21], [0.55, 11.44, 17.3], [-5.5, 16.24, 17.42], [-4.72, 6.81, 17.44], [-2.49, 13.95, 17.51], [-4.72, 3.34, 18.99], [-9.27, 8.09, 19.06], [-2.23, 10.57, 19.07], [2.72, 10.27, 19.15], [-1.45, 1.42, 19.21], [-7.99, 6.05, 19.21], [-4.31, 8.3, 19.28], [-2.38, 3.73, 19.36], [-5.65, 5.53, 19.37], [-11.64, 8.23, 19.44], [-2.4, 13.86, 20.91], [1.44, 9.39, 20.99], [0.74, 11.78, 20.99], [-2.48, 6.65, 21.15], [-1.66, 11.55, 21.24], [-4.9, 6.95, 21.22], [-7.31, 7.25, 21.28], [-0.79, 2.09, 21.42], [-4.73, 13.75, 21.42], [-0.93, 9.22, 21.54], [-7.99, 5.67, 22.96], [-4.16, 8.29, 23.17], [2.36, 10.17, 23.06], [-5.53, 5.61, 23.16], [1.42, 12.47, 23.22], [-5.09, 17.1, 23.31], [-2.73, 3.63, 23.31], [-1.02, 12.55, 23.39], [-3.8, 15.04, 23.37], [-1.78, 1.27, 23.51], [-10.68, 9.47, 24.73], [-5.34, 7.18, 24.96], [-7.65, 7.11, 24.78], [-3.58, 11.83, 24.87], [-1.69, 4.5, 25.1], [1.68, 9.32, 25.15], [-2.92, 6.62, 25.68], [0.98, 11.59, 25.32], [-1.35, 11.43, 25.4], [4.01, 9.29, 25.31], [-3.33, 14.98, 41.04], [-0.05, 6.89, 41.04], [-3.32, 8.31, 40.06], [-0.05, 13.56, 40.05], [1.58, 6.31, 38.8], [-1.69, 6.31, 38.8], [-3.33, 13.3, 38.1], [-0.05, 8.57, 38.11], [-3.33, 7.16, 36.6], [-6.6, 5.46, 36.6], [-3.33, 10.04, 36.59], [-0.06, 11.83, 36.59], [-3.34, 13.14, 35.2], [-0.05, 8.74, 35.21], [1.58, 10.94, 34.35], [-1.69, 10.94, 34.35], [-3.32, 8.74, 33.5], [-0.07, 13.13, 33.5], [-3.34, 11.81, 32.12], [-0.06, 10.06, 32.14], [-3.34, 14.71, 31.83], [-0.14, 7.16, 31.99], [-3.4, 8.52, 30.35], [0.02, 13.29, 30.25], [1.58, 6.38, 29.88], [-1.66, 6.39, 29.59], [-3.37, 13.3, 28.63], [-0.01, 8.6, 28.84], [-3.02, 7.63, 27.39], [-6.71, 5.01, 27.51], [-3.33, 5.73, 41.04], [-6.6, 16.14, 41.04], [3.22, 8.31, 40.06], [-0.05, 4.31, 40.05], [-4.96, 15.57, 38.8], [-8.23, 15.57, 38.8], [-3.33, 4.05, 38.1], [-6.6, 17.83, 38.11], [3.22, 7.16, 36.6], [-0.05, 5.46, 36.6], [3.22, 10.04, 36.59], [-0.06, 2.58, 36.59], [-3.34, 3.88, 35.2], [-6.59, 17.99, 35.21], [-11.51, 10.94, 34.35], [-1.69, 1.68, 34.35], [3.23, 8.74, 33.5], [-0.07, 3.88, 33.5], [-3.33, 2.61, 32.15], [-0.04, 0.78, 32.13], [-3.38, 5.55, 31.74], [-6.55, 16.34, 31.87], [3.28, 8.62, 30.46], [-0.1, 4.11, 30.42], [-5.0, 15.49, 29.58], [-8.27, 15.57, 29.69], [-3.22, 4.26, 28.45], [-6.62, 17.65, 28.63], [3.05, 7.6, 27.82], [0.24, 5.27, 27.69], [3.22, 5.73, 41.04], [-6.6, 6.89, 41.04], [-9.87, 8.31, 40.06], [-6.6, 13.56, 40.05], [-4.96, 6.31, 38.8], [-8.23, 6.31, 38.8], [-9.87, 13.3, 38.1], [-6.6, 8.57, 38.11], [-9.87, 7.16, 36.6], [-6.6, 14.71, 36.6], [-9.87, 10.04, 36.59], [-6.6, 11.83, 36.59], [-9.88, 13.14, 35.2], [-6.59, 8.74, 35.21], [-4.97, 10.94, 34.35], [-8.24, 10.94, 34.35], [-9.86, 8.74, 33.5], [-6.61, 13.13, 33.5], [-9.88, 11.82, 32.15], [-6.61, 10.04, 32.14], [3.27, 5.5, 32.02], [-6.6, 7.09, 31.73], [-9.89, 8.5, 30.22], [-6.67, 13.26, 30.26], [-4.94, 6.3, 29.42], [-8.27, 6.22, 29.56], [-9.95, 13.42, 28.84], [-6.63, 8.38, 28.54], [-9.93, 7.35, 27.52], [-6.77, 14.34, 27.63]], "largest_force_eV_per_A": 0.03}, "run_times": ["structure search with the learned potential PET-MAD and D3 (290 atoms): 623 s on 16 vCPUs (AMD EPYC).", "r²SCAN+rVV10 potentials and edges of a bulk crystal in our DFT code (40 atoms): 14 s on 16 vCPUs (AMD EPYC).", "HSE06 band edges of a bulk crystal in our DFT code (40 atoms): 18 s on 60 vCPUs (AMD EPYC).", "r²SCAN+rVV10 relaxation of a slab in our DFT code (290 atoms): 3,728 s on 60 vCPUs (Intel Xeon).", "r²SCAN+rVV10 single point of a slab in our DFT code, 2 runs (290 atoms): 926 to 1,017 s each on 60 vCPUs (Intel Xeon).", "r²SCAN+rVV10 relaxation of a slab in our DFT code, 5 runs (90 to 290 atoms): 137 to 4,270 s each on 16 vCPUs (Intel Xeon).", "r²SCAN+rVV10 single point of a slab in our DFT code, 3 runs (90 to 200 atoms): 105 to 561 s each on 16 vCPUs (Intel Xeon).", "r²SCAN+rVV10 relaxation of a slab in our DFT code, with no result as it stopped with an error, 2 runs: 1,019 to 1,859 s each on 16 vCPUs (Intel Xeon)."]}